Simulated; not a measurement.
{"formula": "Y2PtGe3", "space_group": "Fmmm", "property": "orbital make-up of the electronic states", "method": {"name": "r²SCAN, with Löwdin's projections of the states", "program": "our DFT code", "known_error": "In our tests on 61 crystals, our DFT code and VASP agreed within 0.05 eV on a centre and 1 point on a share nine times in ten, but another choice of orbitals often changes a share by 10 to 60% of itself, and typically moves a centre by 0.1 eV, or by 0.3 for an early metal's d and 0.7 for a metal's p."}, "notes": ["Our DFT code projects the states on free atoms' orbitals, made orthogonal by Löwdin's method, and our own script averages over energy, so counts and shares are approximate.", "A shell's centre is the mean energy of the middle 80% of its filled states, over all its element's atoms, and its marks are the means around their 10% and 90% points. Its count includes its share of the bonds, so a formally empty shell has one too.", "Energies are from the Fermi level, and states are counted down to −12 eV, or −17 for Y 4d, Ge 4s and Ge 4p. A shell may have gaps between its marks, so its centre is a mean and needn't be a level. Weight in a distant band can pull a mark far out, and the centre too.", "Densities of states are of both spins, and are converged to about 5%, except beside narrow peaks and in dips. Those at the Fermi level are averaged over about 0.1 eV, so beside a steep edge they take in its tail.", "The rest of the states lies in shells that aren't named, such as most elements' outer s, or in no orbital, as between the atoms. Most metals' empty p shells aren't projected on, so their neighbours' counts and shares take in part of that weight.", "The d shell of Y is wide enough to take in part of the neighbours' states, so its weight in the filled states and at the Fermi level can be too high.", "These states are calculated without spin–orbit coupling, which would split Pt 5d."], "values": {"filled_shells": {"Y 4d": {"electrons_per_atom": 2.0, "centre_eV": -2.75, "lower_mark_eV": -8.3, "upper_mark_eV": -0.3}, "Pt 5d": {"electrons_per_atom": 9.0, "centre_eV": -4.08, "lower_mark_eV": -5.8, "upper_mark_eV": -2.2}, "Ge 4s": {"electrons_per_atom": 1.3, "centre_eV": -9.75, "lower_mark_eV": -12.1, "upper_mark_eV": -4.4}, "Ge 4p": {"electrons_per_atom": 3.0, "centre_eV": -3.84, "lower_mark_eV": -8.0, "upper_mark_eV": -1.2}}, "states_at_the_fermi_level_per_eV_per_atom": 0.43, "mean_states_per_eV_per_atom_in_ranges_from_the_fermi_level": {"−1.5 to 0 eV": 0.37, "−0.3 to 0 eV": 0.39, "0 to 0.3 eV": 0.36, "0 to 1.5 eV": 0.38}, "shares_at_the_fermi_level_percent": {"Y 4d": 62, "Ge 4p": 18, "Pt 5d": 10, "Ge 4s": 2, "the rest": 8}, "states_at_the_fermi_level_per_eV_per_atom_of_its_element": {"Y 4d": 0.81, "Pt 5d": 0.25, "Ge 4s": 0.02, "Ge 4p": 0.16}}, "structure": {"cell": {"a": 8.345, "b": 8.22, "c": 14.481}, "sites": [["Y", "8f", 0.25, 0.25, 0.25], ["Y", "8h", 0, 0.2514, 0], ["Pt", "8i", 0, 0, 0.1673], ["Ge", "8i", 0, 0, 0.3331], ["Ge", "16n", 0.2482, 0, 0.0837]], "relaxed_in": "r²SCAN", "starting_structure": "a guess, made by putting other elements into a known structure and scaling its cell"}, "ground_state": {"method": "r²SCAN", "program": "our DFT code", "energy_above_hull_meV_per_atom": 4, "magnetic_order": "none"}, "notes_on_the_results": {"notes": ["Within 1.5 eV of the Fermi level the density of states, per eV and atom and averaged over about 0.1 eV, is highest (0.65) at +1.40 eV. Within 1.5 eV of the Fermi level it is lowest (0.20) at −0.50 eV."]}, "run_times": {"this_property": ["Our DFT code, r²SCAN single point with density of states (12 atoms, 7×7×7 k-mesh, 12×12×12 k-mesh for the density of states): 24 s on 16 vCPUs (AMD EPYC)."]}}